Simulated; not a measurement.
{"material": "P6₃/mmc C(0001) on Fm-3m HfO₂(111)", "family": "metals on semiconductors and insulators", "design": {"substrate": "HfO2 Fm-3m", "film": "C P6_3/mmc", "fit": 1}, "method": "One abrupt interface between two stoichiometric slabs in vacuum, at 0 K, with the film strained to the substrate. Indices are on the axes of each space group's standard setting. Each crystal was relaxed beforehand in r²SCAN+rVV10 in VASP. The learned potential PET-MAD ranked its faces and endings, and with D3 chose the arrangement, and but for magnetic metals and some other magnets set the film's thinning and inner displacements and each slab's far face, which DFT holds as they are. r²SCAN+rVV10 in our DFT code (PAW, 480 eV, dipole correction) relaxed up to 6 Å on each side of the interface, and the same atoms of each slab alone, for up to three pairs of endings. The values are those of the pair with the highest work of separation less the cost of its two cuts, which is the potential's less what the bare slabs gain in DFT. Band edges are those of the unstrained bulk crystals in HSE06, plus any spin–orbit shift from r²SCAN in VASP, lined up by the atoms' potentials in each slab's middle, and followed to the interface along any field there.", "check_against_measurements": {"summary": "The barriers were compared with published measurements on 249 pairs, whatever face was measured and with a pair's two barriers related by its measured gap, and were 0.45 eV off for electrons and 0.53 for holes (root mean square), with the largest misses on wide gaps. Their differences between two substrates under one metal beat predicting none, though for electrons only narrowly without the gaps of over 5 eV, but those between two metals on one substrate didn't: they were 0.44 eV off against 0.38, though 70% of those measured at 0.2 eV or more had the right sign. The works were compared with those of 62 pairs, mostly from liquid drops on ceramics or glass and then raised by 28% (the median by which the solid metals' calculated surface energies exceed their liquids' measured surface tensions), and were 0.76 J/m² too high on average, most of all on nitrides, SiC and diamond, and their differences were worse than predicting none (1.04 against 0.54 J/m²). The dipole is unchecked. Where two metals' barriers were calculated to differ by 0.65 eV or more, the measured difference was typically a third of that, so a ranking of metals is the calculation's, and may not hold in real contacts. The 25 electron barriers that were calculated at 0.6 eV or less, with 1.5 eV or more for holes, were 0.5 eV too low on average. About a fifth of the library was added after this comparison: most of its magnets, ordered alloys and semimetals, every crystal of over 24 atoms, and those with Pr, Nd or a noble gas. Eleven electron barriers with those metals, seven of them Cr's, were then 0.77 eV off, or 0.43 without Cr on BN, which was 2.2 eV too low. Three more were stopped unfinished.", "properties": {"electron barrier": {"bar": "missed, with an error in a change of substrate of 0.63 eV, against a bar of 0.40 and 1.31 for predicting no change", "least_change_taken_as_resolved": "0.65 eV"}, "hole barrier": {"bar": "missed, with an error in a change of substrate of 0.80 eV, against a bar of 0.40 and 1.71 for predicting no change", "least_change_taken_as_resolved": "0.8 eV"}}, "failed": {"a barrier's change between two metals on one substrate": "an error of 0.44 eV, against a bar of 0.40 and 0.38 for predicting no change", "work of separation": "an error in a change of 1.04 J/m², against a bar of 0.45 and 0.54 for predicting no change"}}, "known_limit": "Against measurements of liquid metals on crystals with a gap, this method's works of separation did worse than predicting no change. They are those of ideal, clean faces, and can be many times the measured ones, above all on diamond, SiC and nitrides. Our DFT code often warns that a k-mesh, which is shifted off Γ, lacks the crystal's symmetry. For 107 bulk crystals with that warning, the HSE06 gaps were within 0.1 eV of VASP's. Its effect on the slabs is untested.", "warnings": ["Nothing tests how far the two crystals would react in time, or whether this interface could be grown. Other faces, endings or oxygen contents can give very different values."], "caution": "Some of these results are doubtful; see the notes after them.", "substrate": {"formula": "HfO2", "space_group": "Fm-3m", "lattice_lengths_A": [5.038, 5.038, 5.038], "face": "(111)", "cells_in_the_ending": 1, "outer_planes_before_relaxing": "O, Hf at 0.7 Å, O at 1.5 Å, O at 2.9 Å", "on_the_relaxed_bare_face": "each element's outermost atom lies at a depth of 0.0 Å for O and 0.8 Å for Hf", "hse06_gap_eV": 5.43, "r2scan_rvv10_gap_without_spin_orbit_coupling_eV": 4.29, "spin_orbit_coupling_included": true, "bare_ionisation_energy_eV": 7.87, "bare_electron_affinity_eV": 2.43}, "film": {"formula": "C", "space_group": "P6_3/mmc", "lattice_lengths_A": [2.456, 2.456, 6.64], "face": "(0001)", "cells_in_the_ending": 1, "outer_planes_before_relaxing": "C₂, C₂ at 3.3 Å", "note": "The lattice lengths are the unstrained crystal's, and the bare levels the strained film's.", "bare_work_function_eV": 3.98}, "fit": "9 cells of C(0001) on 4 of HfO₂(111), with [2-1-10] along [10-1], in 44.0 Å² and 156 atoms; the film is strained by −3.3% and −3.3% in the plane and −1.1% along its normal", "values": {"electron_barrier_eV": 1.83, "hole_barrier_eV": 3.6, "work_of_separation_J_per_m2": 0.4, "shortest_distance_across_A": 3.02, "interface_dipole_eV": -0.29}, "standard_errors": {"electron_barrier_eV": 0.16, "hole_barrier_eV": 0.16, "interface_dipole_eV": 0.16}, "definitions": {"electron_barrier_eV": "The substrate's conduction edge less the Fermi level.", "hole_barrier_eV": "The Fermi level less the substrate's valence edge.", "work_of_separation_J_per_m2": "The energy to part the interface into two relaxed slabs, with the film still strained.", "shortest_distance_across_A": "The shortest distance between an atom of the substrate and one of the film.", "interface_dipole_eV": "How far joining raises the film's levels against the substrate's, from where a common vacuum level puts them.", "standard_errors": "Rough allowances for tied endings, a field in a slab, charge in r²SCAN's bands or a semimetal's gap on the k-mesh. They aren't statistical, and leave out the method's own error."}, "search": ["the learned potential PET-MAD, with D3's dispersion, relaxed 32 placings, and has a work of separation of 0.39 J/m² for this one", "HfO₂ ends, before relaxing and in one cell of its face, in O, Hf at 0.7 Å, O at 1.5 Å, O at 2.9 Å", "C ends, before relaxing and in one cell of its face, in C₂, C₂ at 3.3 Å"], "other_endings": [], "bonding": "shortest distance across 3.02 Å (C–O, the film's atom first); contacts within 1.17 times their covalent radii and 0.7 Å of both atoms' shortest: none", "structure": {"cell_A": [[7.125, 0.0, 0.0], [-3.562, 6.17, 0.0], [0.0, 0.0, 46.08]], "symbols": "O Hf O O Hf O O Hf O O Hf O O Hf O O Hf O O Hf O O Hf O O Hf O O Hf O O Hf O O Hf O O Hf O O Hf O O Hf O O Hf O O Hf O O Hf O O Hf O O Hf O O Hf O O Hf O O Hf O O Hf O O Hf O O Hf O O Hf O O Hf O C C C C C C C C C C C C C C C C C C C C C C C C C C C C C C C C C C C C C C C C C C C C C C C C C C C C C C C C C C C C C C C C C C C C C C C C", "substrate_atoms": 84, "positions_from_the_learned_potential_A": [[0.0, 2.06, 6.75], [3.56, 6.16, 7.55], [1.78, 1.03, 8.28], [3.56, 6.17, 9.68], [1.78, 1.03, 10.42], [-0.0, 2.06, 11.15], [1.78, 1.03, 12.62], [0.0, 2.06, 13.35], [-0.0, 0.0, 14.07], [0.0, 2.06, 15.53], [-0.0, 0.0, 16.25], [1.78, 1.03, 16.98], [-0.0, 0.0, 18.44], [1.78, 1.03, 19.16], [0.0, 2.06, 19.89], [1.77, 1.03, 21.36], [-0.0, 2.06, 22.07], [-3.55, 6.17, 22.84], [-0.01, 2.07, 24.23], [7.12, 0.0, 24.96], [1.76, 1.03, 25.77], [-1.78, 5.14, 6.75], [5.34, 3.08, 7.55], [0.0, 4.11, 8.28], [5.34, 3.08, 9.68], [-0.01, 4.11, 10.42], [-1.78, 5.14, 11.15], [-0.0, 4.11, 12.62], [-1.78, 5.14, 13.35], [-1.78, 3.09, 14.07], [-1.78, 5.14, 15.53], [-1.78, 3.09, 16.25], [-0.0, 4.11, 16.98], [-1.78, 3.09, 18.44], [-0.0, 4.11, 19.16], [-1.78, 5.14, 19.89], [0.01, 4.11, 21.37], [-1.79, 5.14, 22.07], [5.33, 3.09, 22.82], [-1.76, 5.13, 24.24], [-1.78, 3.09, 24.94], [0.01, 4.11, 25.79], [3.56, 2.06, 6.75], [-0.0, 6.16, 7.55], [5.34, 1.03, 8.28], [0.0, 6.17, 9.68], [5.34, 1.03, 10.42], [3.56, 2.06, 11.15], [5.34, 1.03, 12.62], [3.56, 2.06, 13.35], [3.56, 0.0, 14.07], [3.56, 2.06, 15.53], [3.56, 0.0, 16.25], [5.34, 1.03, 16.98], [3.56, 0.0, 18.44], [5.34, 1.03, 19.16], [3.56, 2.06, 19.89], [5.35, 1.02, 21.37], [3.56, 2.06, 22.07], [3.55, 0.01, 22.82], [3.57, 2.05, 24.25], [0.0, 6.17, 24.94], [5.36, 1.02, 25.78], [1.78, 5.14, 6.75], [1.78, 3.08, 7.55], [3.56, 4.11, 8.28], [1.78, 3.08, 9.68], [3.56, 4.11, 10.42], [1.78, 5.14, 11.15], [3.56, 4.11, 12.62], [1.78, 5.14, 13.35], [1.78, 3.09, 14.07], [1.78, 5.14, 15.53], [1.78, 3.09, 16.25], [3.56, 4.11, 16.98], [1.78, 3.09, 18.44], [3.56, 4.11, 19.16], [1.78, 5.14, 19.89], [3.56, 4.12, 21.36], [1.78, 5.14, 22.07], [1.79, 3.08, 22.84], [1.76, 5.15, 24.23], [1.77, 3.09, 24.96], [3.55, 4.13, 25.77], [2.97, 2.43, 39.33], [4.16, 1.75, 39.33], [2.99, 2.44, 35.81], [2.99, 1.07, 35.81], [2.97, 2.44, 32.37], [4.16, 1.75, 32.36], [2.95, 2.42, 28.93], [2.95, 1.05, 28.95], [5.34, 2.43, 39.33], [-0.59, 1.75, 39.33], [5.36, 2.44, 35.81], [5.36, 1.07, 35.81], [5.34, 2.44, 32.36], [-0.6, 1.75, 32.36], [5.32, 2.42, 28.95], [5.32, 1.05, 28.96], [0.59, 2.43, 39.33], [1.78, 1.75, 39.33], [0.61, 2.44, 35.81], [0.61, 1.07, 35.81], [0.59, 2.44, 32.36], [1.78, 1.75, 32.36], [0.57, 2.42, 28.93], [0.57, 1.05, 28.95], [4.16, 0.38, 39.33], [1.78, 5.86, 39.33], [4.17, 0.38, 35.81], [0.61, 5.18, 35.81], [4.16, 0.38, 32.36], [1.78, 5.87, 32.36], [4.14, 0.36, 28.95], [0.57, 5.16, 28.95], [6.53, 0.38, 39.33], [-2.97, 5.86, 39.33], [6.55, 0.38, 35.81], [2.99, 5.18, 35.81], [6.53, 0.38, 32.36], [-2.97, 5.87, 32.37], [6.51, 0.36, 28.95], [2.95, 5.16, 28.95], [1.78, 0.38, 39.33], [-0.59, 5.86, 39.33], [1.8, 0.38, 35.81], [-1.76, 5.18, 35.81], [1.78, 0.38, 32.37], [-0.59, 5.87, 32.37], [1.76, 0.36, 28.96], [-1.8, 5.16, 28.96], [1.78, 4.49, 39.33], [2.97, 3.8, 39.33], [1.8, 4.5, 35.81], [1.8, 3.13, 35.81], [1.78, 4.5, 32.37], [2.97, 3.81, 32.36], [1.76, 4.48, 28.94], [1.76, 3.1, 28.92], [4.16, 4.49, 39.33], [-1.78, 3.8, 39.33], [4.17, 4.5, 35.81], [4.17, 3.13, 35.81], [4.16, 4.5, 32.36], [-1.78, 3.81, 32.37], [4.14, 4.48, 28.95], [4.13, 3.11, 28.95], [-0.59, 4.49, 39.33], [0.59, 3.8, 39.33], [-0.57, 4.5, 35.81], [-0.58, 3.13, 35.81], [-0.59, 4.5, 32.37], [0.59, 3.81, 32.36], [-0.61, 4.48, 28.95], [-0.61, 3.1, 28.94]], "relaxed_positions_A": [[0.0, 2.06, 6.75], [3.56, 6.16, 7.55], [1.78, 1.03, 8.28], [3.56, 6.17, 9.68], [1.78, 1.03, 10.42], [-0.0, 2.06, 11.15], [1.78, 1.03, 12.62], [0.0, 2.06, 13.35], [0.0, 0.0, 14.07], [0.0, 2.06, 15.53], [0.0, 0.0, 16.25], [1.78, 1.03, 16.98], [0.0, 0.0, 18.44], [1.78, 1.03, 19.16], [0.0, 2.06, 19.89], [1.78, 1.03, 21.36], [0.0, 2.06, 22.1], [-3.56, 6.17, 22.85], [-0.01, 2.07, 24.24], [7.12, 0.0, 24.98], [1.77, 1.03, 25.76], [-1.78, 5.14, 6.75], [5.34, 3.08, 7.55], [0.0, 4.11, 8.28], [5.34, 3.08, 9.68], [-0.01, 4.11, 10.42], [-1.78, 5.14, 11.15], [0.0, 4.11, 12.62], [-1.78, 5.14, 13.35], [-1.78, 3.09, 14.07], [-1.78, 5.14, 15.53], [-1.78, 3.09, 16.25], [0.0, 4.11, 16.98], [-1.78, 3.09, 18.44], [0.0, 4.11, 19.16], [-1.78, 5.14, 19.89], [0.0, 4.11, 21.37], [-1.78, 5.14, 22.1], [5.33, 3.08, 22.83], [-1.77, 5.13, 24.24], [-1.78, 3.08, 24.97], [0.01, 4.11, 25.78], [3.56, 2.06, 6.75], [-0.0, 6.16, 7.55], [5.34, 1.03, 8.28], [0.0, 6.17, 9.68], [5.34, 1.03, 10.42], [3.56, 2.06, 11.15], [5.34, 1.03, 12.62], [3.56, 2.06, 13.35], [3.56, 0.0, 14.07], [3.56, 2.06, 15.53], [3.56, 0.0, 16.25], [5.34, 1.03, 16.98], [3.56, 0.0, 18.44], [5.34, 1.03, 19.16], [3.56, 2.06, 19.89], [5.35, 1.02, 21.37], [3.56, 2.06, 22.1], [3.56, 0.01, 22.83], [3.57, 2.05, 24.25], [0.0, 6.17, 24.97], [5.36, 1.02, 25.77], [1.78, 5.14, 6.75], [1.78, 3.08, 7.55], [3.56, 4.11, 8.28], [1.78, 3.08, 9.68], [3.56, 4.11, 10.42], [1.78, 5.14, 11.15], [3.56, 4.11, 12.62], [1.78, 5.14, 13.35], [1.78, 3.09, 14.07], [1.78, 5.14, 15.53], [1.78, 3.09, 16.25], [3.56, 4.11, 16.98], [1.78, 3.09, 18.44], [3.56, 4.11, 19.16], [1.78, 5.14, 19.89], [3.56, 4.12, 21.36], [1.78, 5.14, 22.1], [1.79, 3.08, 22.84], [1.77, 5.14, 24.24], [1.78, 3.09, 24.98], [3.56, 4.12, 25.76], [2.91, 2.45, 39.02], [4.1, 1.77, 39.02], [2.93, 2.46, 35.5], [2.93, 1.09, 35.5], [2.98, 2.42, 32.14], [4.17, 1.73, 32.15], [2.94, 2.44, 28.74], [2.95, 1.07, 28.76], [5.28, 2.45, 39.02], [-0.65, 1.77, 39.02], [5.3, 2.46, 35.5], [5.3, 1.09, 35.5], [5.36, 2.42, 32.15], [-0.59, 1.73, 32.15], [5.31, 2.44, 28.77], [5.32, 1.06, 28.78], [0.53, 2.45, 39.02], [1.72, 1.77, 39.02], [0.55, 2.46, 35.5], [0.55, 1.09, 35.5], [0.6, 2.41, 32.15], [1.79, 1.73, 32.14], [0.56, 2.44, 28.74], [0.57, 1.07, 28.76], [4.1, 0.39, 39.02], [1.72, 5.88, 39.02], [4.11, 0.4, 35.5], [0.55, 5.2, 35.5], [4.17, 0.36, 32.15], [1.79, 5.84, 32.15], [4.14, 0.38, 28.77], [0.58, 5.18, 28.76], [6.47, 0.39, 39.02], [-3.03, 5.88, 39.02], [6.49, 0.4, 35.5], [2.93, 5.2, 35.5], [6.54, 0.35, 32.15], [-2.96, 5.84, 32.15], [6.51, 0.38, 28.78], [2.95, 5.18, 28.76], [1.72, 0.39, 39.02], [-0.65, 5.88, 39.02], [1.74, 0.4, 35.5], [-1.82, 5.2, 35.5], [1.79, 0.36, 32.15], [-0.58, 5.84, 32.15], [1.76, 0.38, 28.77], [-1.8, 5.18, 28.79], [1.72, 4.51, 39.02], [2.91, 3.82, 39.02], [1.74, 4.52, 35.5], [1.74, 3.15, 35.5], [1.79, 4.47, 32.14], [2.98, 3.79, 32.14], [1.77, 4.5, 28.74], [1.75, 3.12, 28.72], [4.1, 4.51, 39.02], [-1.84, 3.82, 39.02], [4.11, 4.52, 35.5], [4.11, 3.15, 35.5], [4.17, 4.47, 32.15], [-1.77, 3.79, 32.15], [4.14, 4.49, 28.77], [4.13, 3.12, 28.76], [-0.65, 4.51, 39.02], [0.53, 3.82, 39.02], [-0.64, 4.52, 35.5], [-0.64, 3.15, 35.5], [-0.58, 4.47, 32.15], [0.6, 3.78, 32.14], [-0.61, 4.49, 28.77], [-0.62, 3.12, 28.76]], "largest_force_eV_per_A": 0.186}, "notes_on_the_results": {"warnings": ["C has few states at its Fermi level, which its faces, strain or doping can therefore move, and it's calculated without spin–orbit coupling. On this k-mesh its slab shows a gap of 0.32 eV, within which that level is unsure, and the standard errors allow half of it."]}, "run_times": ["structure search with the learned potential PET-MAD and D3 (156 atoms): 465 s on 16 vCPUs (Intel Xeon).", "r²SCAN+rVV10 potentials and edges of a bulk crystal in our DFT code (3 atoms): 7 s on 16 vCPUs (Intel Xeon).", "HSE06 band edges of a bulk crystal in our DFT code (3 atoms): 8 s on 16 vCPUs (Intel Xeon).", "r²SCAN+rVV10 relaxation of a slab in our DFT code, 3 runs (72 to 156 atoms): 118 to 1,550 s each on 16 vCPUs (AMD EPYC, Intel Xeon).", "r²SCAN+rVV10 single point of a slab in our DFT code, 2 runs (84 to 156 atoms): 251 to 1,244 s each on 60 vCPUs (Intel Xeon).", "r²SCAN+rVV10 single point of a slab in our DFT code (72 atoms): 105 s on 16 vCPUs (AMD EPYC)."]}